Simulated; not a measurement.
{"material": "amorphous Si₇₄Y₂₁Ta₅ oxide", "family": "silicate, aluminate and oxynitride glasses", "design": {"Al": 0, "Mg": 0, "Sr": 0, "La": 0, "Y": 21, "Sc": 0, "Ta": 5, "Ti": 0, "nitrogen": 0}, "nominal_atomic_percent": {"Si": 25.34, "Y": 7.19, "Ta": 1.71, "O": 65.75}, "method": "One small cell of this glass, which a learned potential quenched from the melt. r²SCAN in the DFT code relaxed the atoms without spin, in a cell whose volume the potential had set, and HSE06 was run on the result. A gap lies between a cell's highest filled and lowest empty levels at Γ, so tail and defect states count. The formation energy is from the elements' crystals and O₂ and N₂ molecules, with no correction. The quench is many orders of magnitude faster than any real melt's, and the glass has no hydrogen or pores, so a deposited film may be denser or lighter. This composition may crystallise or unmix when it is really melted.", "check_against_measurements": "None of these values has been checked against measurements.", "atoms_in_the_cell": {"O": 54, "Si": 20, "Ta": 2, "Y": 6}, "shows_crystalline_order": false, "formation_energy_ev_per_atom": -3.072, "r2scan_gap_ev": 4.276, "hse06_gap_ev": 5.449, "relaxation": {"converged": true, "steps": 7, "energy_change_ev": -0.132, "largest_force_left_ev_per_angstrom": 0.044}, "structure_from_the_learned_potential": {"cubic_cell_side_angstrom": 10.645, "positions_angstrom": {"O": [[7.844, 10.076, 6.318], [4.013, 3.152, 7.925], [8.826, 7.614, 8.566], [10.332, 5.495, 8.995], [4.969, 3.605, 10.587], [9.332, 8.299, 3.087], [7.959, 3.778, 7.478], [2.537, 5.457, 2.413], [4.022, 6.961, 3.679], [2.593, 9.071, 0.073], [1.6, 4.701, 10.584], [6.493, 2.315, 5.96], [1.045, 0.167, 9.517], [0.126, 6.872, 6.909], [5.749, 0.068, 4.491], [1.785, 6.731, 5.056], [0.598, 8.108, 9.243], [6.813, 1.17, 8.338], [5.494, 5.488, 8.536], [2.225, 8.827, 3.503], [2.307, 5.372, 7.398], [0.874, 1.297, 7.116], [0.409, 6.87, 1.602], [6.543, 2.679, 1.86], [9.966, 4.322, 0.664], [0.298, 0.035, 4.212], [4.767, 10.402, 7.101], [9.0, 8.119, 0.51], [9.1, 1.932, 5.738], [6.679, 7.4, 10.065], [10.129, 4.842, 3.356], [9.408, 0.766, 8.519], [7.822, 6.092, 2.808], [4.142, 6.703, 10.305], [9.05, 2.032, 2.564], [0.325, 2.822, 9.247], [8.615, 6.671, 4.96], [2.566, 9.267, 8.036], [6.837, 8.538, 3.741], [0.387, 9.499, 1.739], [3.639, 8.478, 5.808], [3.742, 4.496, 4.738], [5.038, 4.821, 2.37], [8.13, 4.027, 4.744], [2.221, 2.136, 4.399], [4.947, 9.406, 2.189], [1.283, 3.089, 2.293], [7.68, 9.736, 9.604], [7.216, 0.144, 2.279], [2.164, 0.571, 2.361], [4.957, 8.044, 8.12], [3.912, 2.497, 2.16], [8.023, 1.453, 0.092], [0.71, 4.35, 5.706]], "Si": [[0.336, 1.318, 8.629], [7.762, 1.594, 1.739], [1.189, 5.796, 6.277], [7.974, 0.637, 9.343], [8.053, 8.205, 9.861], [7.968, 3.074, 6.059], [0.136, 4.273, 9.92], [1.713, 9.313, 9.431], [10.102, 8.192, 1.669], [10.325, 7.021, 8.444], [6.144, 9.897, 3.109], [3.962, 9.006, 7.309], [5.366, 6.926, 9.238], [5.139, 3.398, 1.541], [3.866, 5.307, 3.391], [2.897, 7.773, 4.588], [8.047, 7.524, 3.647], [1.218, 10.083, 3.017], [8.689, 5.322, 3.996], [2.506, 2.088, 2.808]], "Ta": [[6.319, 0.424, 6.27], [0.75, 4.988, 1.84]], "Y": [[10.449, 2.609, 4.07], [3.634, 7.962, 1.444], [3.395, 4.777, 9.283], [9.955, 10.628, 6.149], [2.698, 3.288, 6.203], [6.095, 3.34, 8.53]]}}, "structure_relaxed_by_dft": {"cubic_cell_side_angstrom": 10.645, "positions_angstrom": {"O": [[7.829, 10.082, 6.314], [4.064, 3.184, 7.916], [8.857, 7.653, 8.545], [10.311, 5.488, 8.988], [4.966, 3.603, 10.622], [9.299, 8.266, 3.073], [7.982, 3.799, 7.466], [2.542, 5.494, 2.373], [4.028, 6.949, 3.693], [2.606, 9.069, 0.076], [1.596, 4.722, 10.571], [6.519, 2.329, 5.941], [1.022, 0.148, 9.551], [0.133, 6.867, 6.906], [5.779, 0.082, 4.474], [1.795, 6.714, 5.066], [0.65, 8.082, 9.225], [6.819, 1.192, 8.307], [5.504, 5.508, 8.536], [2.238, 8.813, 3.511], [2.279, 5.315, 7.395], [0.879, 1.255, 7.145], [0.362, 6.85, 1.573], [6.522, 2.65, 1.914], [9.965, 4.286, 0.645], [0.295, 10.615, 4.252], [4.76, 10.432, 7.075], [9.019, 8.162, 0.484], [9.136, 1.931, 5.76], [6.71, 7.406, 10.048], [10.111, 4.875, 3.302], [9.401, 0.783, 8.531], [7.767, 6.075, 2.819], [4.182, 6.728, 10.316], [9.044, 2.01, 2.55], [0.357, 2.822, 9.226], [8.606, 6.642, 4.947], [2.573, 9.306, 8.043], [6.822, 8.523, 3.764], [0.387, 9.486, 1.769], [3.636, 8.474, 5.822], [3.683, 4.469, 4.707], [5.043, 4.824, 2.389], [8.205, 3.982, 4.716], [2.144, 2.124, 4.42], [4.954, 9.407, 2.194], [1.279, 3.119, 2.309], [7.662, 9.759, 9.594], [7.233, 0.109, 2.251], [2.142, 0.575, 2.379], [4.956, 8.066, 8.132], [3.891, 2.517, 2.216], [7.978, 1.493, 0.075], [0.69, 4.348, 5.675]], "Si": [[0.329, 1.301, 8.652], [7.746, 1.581, 1.737], [1.183, 5.775, 6.271], [7.953, 0.66, 9.329], [8.068, 8.236, 9.835], [7.998, 3.069, 6.073], [0.144, 4.269, 9.908], [1.73, 9.315, 9.443], [10.091, 8.187, 1.675], [10.34, 7.016, 8.448], [6.156, 9.888, 3.106], [3.971, 9.034, 7.307], [5.384, 6.944, 9.238], [5.129, 3.392, 1.571], [3.847, 5.301, 3.386], [2.905, 7.761, 4.596], [8.015, 7.5, 3.654], [1.22, 10.07, 3.042], [8.669, 5.312, 3.968], [2.479, 2.091, 2.843]], "Ta": [[6.329, 0.448, 6.258], [0.755, 4.981, 1.803]], "Y": [[10.421, 2.667, 4.063], [3.651, 7.95, 1.452], [3.435, 4.791, 9.27], [9.956, 10.638, 6.174], [2.694, 3.27, 6.213], [6.114, 3.361, 8.561]]}}, "run_times": ["a learned potential's quench at 7 K/ps in LAMMPS, 4 melts to a run, 4 runs (400 to 403 atoms): 3,571 to 4,142 s each on 4 vCPUs (AMD EPYC).", "a learned potential's quench of 6 small cells in LAMMPS (82 atoms): 215 s on 4 vCPUs (AMD EPYC).", "r²SCAN relaxation, 6 runs (79 to 82 atoms): 60 to 93 s each on 16 vCPUs (Intel Xeon).", "r²SCAN single point, 6 runs (79 to 82 atoms): 8 to 16 s each on 16 vCPUs (Intel Xeon).", "HSE06 single point, 6 runs (79 to 82 atoms): 21 to 43 s each on 16 vCPUs (Intel Xeon)."]}